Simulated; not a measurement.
{"material": "P6₃/mcm Zr₅Si₃(10-10) on Pm-3m Ca₃PN(110)", "family": "metals on semiconductors and insulators", "design": {"substrate": "Ca3PN", "film": "Zr5Si3", "fit": 1}, "method": "One abrupt interface between two stoichiometric slabs in vacuum, at 0 K, with the film strained to the substrate. Indices are on the axes of each space group's standard setting. Each crystal was relaxed beforehand in r²SCAN+rVV10 in VASP. The learned potential PET-MAD ranked its faces and endings, and with D3 chose the arrangement, and but for magnetic metals and some other magnets set the film's thinning and inner displacements and each slab's far face, which DFT holds as they are. r²SCAN+rVV10 in our DFT code (PAW, 480 eV, dipole correction) relaxed up to 6 Å on each side of the interface, and the same atoms of each slab alone, for up to three pairs of endings. The values are those of the pair with the highest work of separation less the cost of its two cuts, which is the potential's less what the bare slabs gain in DFT. Band edges are those of the unstrained bulk crystals in HSE06, plus any spin–orbit shift from r²SCAN in VASP, lined up by the atoms' potentials in each slab's middle, and followed to the interface along any field there.", "check_against_measurements": {"summary": "The barriers were compared with published measurements on 249 pairs, whatever face was measured and with a pair's two barriers related by its measured gap, and were 0.45 eV off for electrons and 0.53 for holes (root mean square), with the largest misses on wide gaps. Their differences between two substrates under one metal beat predicting none, though for electrons only narrowly without the gaps of over 5 eV, but those between two metals on one substrate didn't: they were 0.44 eV off against 0.38, though 70% of those measured at 0.2 eV or more had the right sign. The works were compared with those of 62 pairs, mostly from liquid drops on ceramics or glass and then raised by 28% (the median by which the solid metals' calculated surface energies exceed their liquids' measured surface tensions), and were 0.76 J/m² too high on average, most of all on nitrides, SiC and diamond, and their differences were worse than predicting none (1.04 against 0.54 J/m²). The dipole is unchecked. Where two metals' barriers were calculated to differ by 0.65 eV or more, the measured difference was typically a third of that, so a ranking of metals is the calculation's, and may not hold in real contacts. The 25 electron barriers that were calculated at 0.6 eV or less, with 1.5 eV or more for holes, were 0.5 eV too low on average. About a fifth of the library was added after this comparison: most of its magnets, ordered alloys and semimetals, every crystal of over 24 atoms, and those with Pr, Nd or a noble gas. Eleven electron barriers with those metals, seven of them Cr's, were then 0.77 eV off, or 0.43 without Cr on BN, which was 2.2 eV too low. Three more were stopped unfinished.", "properties": {"electron barrier": {"bar": "missed, with an error in a change of substrate of 0.63 eV, against a bar of 0.40 and 1.31 for predicting no change", "least_change_taken_as_resolved": "0.65 eV"}, "hole barrier": {"bar": "missed, with an error in a change of substrate of 0.80 eV, against a bar of 0.40 and 1.71 for predicting no change", "least_change_taken_as_resolved": "0.8 eV"}}, "failed": {"a barrier's change between two metals on one substrate": "an error of 0.44 eV, against a bar of 0.40 and 0.38 for predicting no change", "work of separation": "an error in a change of 1.04 J/m², against a bar of 0.45 and 0.54 for predicting no change"}}, "known_limit": "Against measurements of liquid metals on crystals with a gap, this method's works of separation did worse than predicting no change. They are those of ideal, clean faces, and can be many times the measured ones, above all on diamond, SiC and nitrides.", "warnings": ["Nothing tests how far the two crystals would react in time, or whether this interface could be grown. Other faces, endings or oxygen contents can give very different values."], "caution": "Some of these results are doubtful; see the notes after them.", "substrate": {"formula": "Ca3PN", "space_group": "Pm-3m", "lattice_lengths_A": [4.697, 4.697, 4.697], "face": "(110)", "cells_in_the_ending": 1, "outer_planes_before_relaxing": "Ca, CaPN at 1.7 Å (the cut goes through a plane of Ca₂, and leaves it partly filled, with Ca)", "on_the_relaxed_bare_face": "each element's outermost atom lies at a depth of 0.0 Å for Ca, 1.0 Å for N and 1.3 Å for P", "hse06_gap_eV": 1.62, "r2scan_rvv10_gap_without_spin_orbit_coupling_eV": 1.11, "spin_orbit_coupling_included": false, "bare_ionisation_energy_eV": 2.2, "bare_electron_affinity_eV": 0.58}, "film": {"formula": "Zr5Si3", "space_group": "P6_3/mcm", "lattice_lengths_A": [7.985, 7.985, 5.552], "face": "(10-10)", "cells_in_the_ending": 1, "outer_planes_before_relaxing": "Zr₂Si₂, Zr₂ at 1.8 Å, Zr₂ at 2.3 Å, Si₂ at 2.7 Å", "on_the_relaxed_bare_face": "each element's outermost atom lies at a depth of 0.0 Å for Zr and 0.0 Å for Si", "note": "The lattice lengths are the unstrained crystal's, and the bare levels the strained film's.", "bare_work_function_eV": 3.75}, "fit": "2 cells of Zr₅Si₃(10-10) on 3 of Ca₃PN(110), with [1-210] along [1-11], in 93.6 Å² and 169 atoms; the film is strained by +3.6% and +1.9% in the plane and −1.4% along its normal", "values": {"electron_barrier_eV": 0.77, "hole_barrier_eV": 0.85, "work_of_separation_J_per_m2": 1.51, "shortest_distance_across_A": 2.02, "interface_dipole_eV": 2.4}, "standard_errors": {}, "definitions": {"electron_barrier_eV": "The substrate's conduction edge less the Fermi level.", "hole_barrier_eV": "The Fermi level less the substrate's valence edge.", "work_of_separation_J_per_m2": "The energy to part the interface into two relaxed slabs, with the film still strained.", "shortest_distance_across_A": "The shortest distance between an atom of the substrate and one of the film.", "interface_dipole_eV": "How far joining raises the film's levels against the substrate's, from where a common vacuum level puts them."}, "search": ["the learned potential PET-MAD, with D3's dispersion, relaxed 30 placings of 3 pairs of endings, and has a work of separation of 1.56 J/m² for this one", "Ca₃PN ends, before relaxing and in one cell of its face, in Ca, CaPN at 1.7 Å (the cut goes through a plane of Ca₂, and leaves it partly filled, with Ca)", "Zr₅Si₃ ends, before relaxing and in one cell of its face, in Zr₂Si₂, Zr₂ at 1.8 Å, Zr₂ at 2.3 Å, Si₂ at 2.7 Å"], "other_endings": ["in the same DFT with Zr₅Si₃ ending in Zr₂, Zr₂ at 0.5 Å, Si₂ at 0.9 Å, Si₂ at 2.5 Å, which ranks 0.05 J/m² behind: electron barrier 0.52 eV, hole barrier 1.10 eV, dipole +2.36 eV and work of separation 1.43 J/m², with a bare work function of 3.46 eV for Zr₅Si₃ and Zr–N nearest across (its joined cell's furthest atom, of Ca, moved 1.41 Å; less sure, for a field in a slab, states deep in a bare slab's gap and a rearranged joined cell)", "in the same DFT with Zr₅Si₃ ending in Si₂, Zr₂ at 0.4 Å, Zr₂ at 0.9 Å, Zr₂Si₂ at 2.7 Å, which ranks 0.19 J/m² behind: electron barrier 1.43 eV, hole barrier 0.19 eV, dipole +2.44 eV and work of separation 1.32 J/m², with a bare work function of 4.45 eV for Zr₅Si₃ and Zr–N nearest across (its joined cell's furthest atom, of N, moved 2.64 Å; less sure, for charge in r²SCAN's own bands, states deep in a bare slab's gap, a rearranged joined cell and the start of a reaction or of mixing)"], "bonding": "shortest distance across 2.02 Å (Zr–N, the film's atom first); contacts within 1.17 times their covalent radii and 0.7 Å of both atoms' shortest: Zr–N 2.1 per nm² at 2.02–2.03 Å, Si–Ca 7.5 per nm² at 2.76–3.24 Å, Zr–P 2.1 per nm² at 2.96–3.01 Å, Zr–Ca 6.4 per nm² at 3.35–3.66 Å", "structure": {"cell_A": [[4.697, 6.643, 0.0], [-9.395, 6.643, 0.0], [0.0, 0.0, 50.4]], "symbols": "Ca Ca P N Ca Ca Ca P N Ca Ca Ca P N Ca Ca Ca P N Ca Ca Ca P N Ca Ca Ca P N Ca Ca Ca P N Ca Ca Ca P N Ca Ca Ca P N Ca Ca Ca P N Ca Ca Ca P N Ca Ca Ca P N Ca Ca Ca P N Ca Ca Ca P N Ca Ca Ca P N Ca Ca Ca P N Ca Ca Ca P N Ca Ca Ca P N Ca Ca Ca P N Ca Ca Ca P N Ca Ca Ca P N Ca Zr Zr Zr Zr Si Si Si Si Zr Zr Zr Zr Zr Zr Si Si Zr Zr Zr Zr Si Si Si Si Zr Zr Zr Zr Zr Zr Si Si Zr Zr Zr Zr Si Si Si Si Zr Zr Zr Zr Zr Zr Si Si Zr Zr Zr Zr Si Si Si Si Zr Zr Zr Zr Zr Zr Si Si", "substrate_atoms": 105, "positions_from_the_learned_potential_A": [[-7.05, 5.43, 7.25], [-4.7, 9.73, 8.28], [-4.7, 6.52, 8.59], [-2.35, 10.11, 8.31], [-2.35, 8.06, 9.77], [-2.35, 11.34, 10.27], [-4.7, 6.69, 11.67], [-4.7, 9.92, 11.74], [-2.35, 6.62, 11.66], [-7.05, 4.98, 13.32], [-2.35, 8.3, 13.32], [-4.7, 9.96, 14.98], [-4.7, 6.64, 14.98], [-2.35, 9.96, 14.98], [-2.35, 8.3, 16.64], [-7.05, 4.98, 16.64], [-4.7, 6.64, 18.3], [-4.7, 9.96, 18.3], [-2.35, 6.64, 18.3], [-7.05, 4.98, 19.96], [-2.35, 8.3, 19.96], [-4.7, 9.96, 21.62], [-4.7, 6.64, 21.62], [-2.35, 9.96, 21.62], [-2.35, 8.3, 23.28], [-7.05, 4.98, 23.28], [-4.71, 6.47, 24.65], [-4.74, 9.87, 24.71], [-2.4, 6.61, 25.02], [-2.49, 11.44, 26.42], [-2.9, 8.19, 26.73], [-4.64, 8.87, 29.45], [-5.29, 6.17, 28.54], [-3.11, 9.98, 28.08], [-3.7, 11.85, 29.28], [2.34, 5.43, 7.25], [-0.0, 3.08, 8.28], [-4.7, 13.17, 8.59], [2.34, 3.47, 8.31], [-7.05, 8.06, 9.77], [2.35, 4.7, 10.27], [-0.0, 0.04, 11.67], [-0.01, 3.27, 11.74], [-7.05, 6.62, 11.66], [2.35, 4.98, 13.32], [-7.05, 8.3, 13.32], [0.0, 3.32, 14.98], [0.0, 0.0, 14.98], [2.35, 3.32, 14.98], [-7.05, 8.3, 16.64], [2.35, 4.98, 16.64], [0.0, 0.0, 18.3], [0.0, 3.32, 18.3], [-7.05, 6.64, 18.3], [2.35, 4.98, 19.96], [-7.05, 8.3, 19.96], [0.0, 3.32, 21.62], [0.0, 0.0, 21.62], [2.35, 3.32, 21.62], [-7.05, 8.3, 23.28], [2.35, 4.98, 23.28], [0.04, 0.18, 24.72], [-0.07, 3.4, 24.79], [-7.0, 6.64, 24.9], [3.13, 4.85, 26.69], [-6.92, 8.08, 26.61], [0.59, 2.86, 29.3], [0.09, 0.41, 27.56], [2.9, 4.1, 29.27], [2.21, 6.83, 29.06], [-2.35, 5.43, 7.25], [-0.0, 9.73, 8.28], [-0.01, 6.52, 8.59], [-2.35, 3.47, 8.31], [2.35, 8.06, 9.77], [-2.35, 4.7, 10.27], [-0.0, 6.69, 11.67], [-0.01, 9.92, 11.74], [2.35, 6.62, 11.66], [-2.35, 4.98, 13.32], [-2.35, 1.66, 13.32], [0.0, 9.96, 14.98], [0.0, 6.64, 14.98], [-2.35, 3.32, 14.98], [-2.35, 1.66, 16.64], [-2.35, 4.98, 16.64], [0.0, 6.64, 18.3], [-4.7, 3.32, 18.3], [2.35, 6.64, 18.3], [-2.35, 4.98, 19.96], [-2.35, 1.66, 19.96], [-4.7, 3.32, 21.62], [0.0, 6.64, 21.62], [-2.35, 3.32, 21.62], [-2.35, 1.66, 23.28], [-2.35, 4.98, 23.28], [0.05, 6.76, 25.29], [-4.62, 3.37, 24.9], [2.39, 6.66, 25.11], [-2.33, 4.99, 26.54], [-1.94, 1.91, 26.51], [-0.94, 9.81, 28.75], [-0.8, 6.86, 28.53], [-1.88, 2.81, 29.33], [-2.74, 5.06, 29.76], [-3.26, 5.04, 43.15], [0.33, 5.13, 43.15], [3.23, 6.75, 42.71], [0.88, 8.41, 42.71], [-1.2, 2.97, 42.5], [-1.73, 7.2, 42.5], [-4.09, 3.87, 40.85], [1.16, 6.31, 40.85], [0.88, 3.43, 40.53], [-1.46, 5.09, 40.53], [-2.05, 1.78, 39.94], [-0.89, 8.39, 39.94], [-3.78, 4.31, 38.22], [0.85, 5.87, 38.22], [-2.12, 6.66, 38.22], [-0.81, 3.51, 38.22], [-0.88, 8.4, 36.51], [-2.05, 1.77, 36.51], [0.89, 3.41, 35.92], [-1.46, 5.09, 35.94], [1.12, 6.25, 35.58], [-4.04, 3.9, 35.61], [-1.71, 7.21, 34.03], [-1.23, 2.93, 34.06], [3.23, 6.73, 33.82], [0.85, 8.41, 33.8], [0.24, 5.01, 33.15], [-3.24, 5.09, 33.17], [-1.18, 7.6, 31.37], [-1.84, 2.45, 31.32], [-4.6, 3.38, 31.6], [1.48, 6.77, 31.72], [-7.96, 8.36, 43.15], [-4.37, 8.45, 43.15], [-1.47, 10.07, 42.71], [-3.82, 11.73, 42.71], [-5.9, 6.29, 42.5], [-6.42, 10.53, 42.5], [-8.78, 7.19, 40.85], [-3.54, 9.63, 40.85], [-3.82, 6.75, 40.53], [-6.16, 8.41, 40.53], [-6.74, 5.1, 39.94], [-5.59, 11.72, 39.94], [-8.47, 7.63, 38.22], [-3.85, 9.19, 38.22], [-6.81, 9.98, 38.22], [-5.51, 6.84, 38.22], [-5.58, 11.72, 36.51], [-6.75, 5.09, 36.51], [-3.81, 6.76, 35.93], [-6.16, 8.41, 35.93], [-3.61, 9.64, 35.54], [-8.71, 7.18, 35.53], [-6.38, 10.51, 34.02], [-5.92, 6.34, 34.01], [-1.45, 10.09, 33.84], [-3.78, 11.74, 33.52], [-4.32, 8.43, 33.06], [-7.91, 8.4, 33.05], [3.05, 4.43, 31.27], [-5.9, 5.9, 31.35], [-0.02, 0.17, 31.47], [-2.69, 10.09, 31.46]], "relaxed_positions_A": [[-7.05, 5.43, 7.25], [-4.7, 9.73, 8.28], [-4.7, 6.52, 8.59], [-2.35, 10.11, 8.31], [-2.35, 8.06, 9.77], [-2.35, 11.34, 10.27], [-4.7, 6.69, 11.67], [-4.7, 9.92, 11.74], [-2.35, 6.62, 11.66], [-7.05, 4.98, 13.32], [-2.35, 8.3, 13.32], [-4.7, 9.96, 14.98], [-4.7, 6.64, 14.98], [-2.35, 9.96, 14.98], [-2.35, 8.3, 16.64], [-7.05, 4.98, 16.64], [-4.7, 6.64, 18.3], [-4.7, 9.96, 18.3], [-2.35, 6.64, 18.3], [-7.05, 4.98, 19.96], [-2.35, 8.3, 19.96], [-4.7, 9.96, 21.62], [-4.7, 6.64, 21.62], [-2.35, 9.96, 21.62], [-2.35, 8.3, 23.28], [-7.05, 4.98, 23.28], [-4.72, 6.49, 24.67], [-4.73, 9.89, 24.72], [-2.41, 6.6, 25.04], [-2.51, 11.46, 26.44], [-2.84, 8.22, 26.72], [-4.58, 8.82, 29.45], [-5.19, 6.15, 28.46], [-3.08, 9.99, 28.12], [-3.73, 11.84, 29.32], [2.34, 5.43, 7.25], [-0.0, 3.08, 8.28], [-4.7, 13.17, 8.59], [2.34, 3.47, 8.31], [-7.05, 8.06, 9.77], [2.35, 4.7, 10.27], [-0.0, 0.04, 11.67], [-0.01, 3.27, 11.74], [-7.05, 6.62, 11.66], [2.35, 4.98, 13.32], [-7.05, 8.3, 13.32], [0.0, 3.32, 14.98], [0.0, 0.0, 14.98], [2.35, 3.32, 14.98], [-7.05, 8.3, 16.64], [2.35, 4.98, 16.64], [0.0, 0.0, 18.3], [0.0, 3.32, 18.3], [-7.05, 6.64, 18.3], [2.35, 4.98, 19.96], [-7.05, 8.3, 19.96], [0.0, 3.32, 21.62], [0.0, 0.0, 21.62], [2.35, 3.32, 21.62], [-7.05, 8.3, 23.28], [2.35, 4.98, 23.28], [0.04, 0.15, 24.73], [-0.06, 3.38, 24.78], [-7.01, 6.64, 24.9], [3.1, 4.86, 26.7], [-6.91, 8.07, 26.64], [0.55, 2.89, 29.26], [0.08, 0.4, 27.58], [2.86, 4.08, 29.26], [2.22, 6.87, 29.09], [-2.35, 5.43, 7.25], [-0.0, 9.73, 8.28], [-0.01, 6.52, 8.59], [-2.35, 3.47, 8.31], [2.35, 8.06, 9.77], [-2.35, 4.7, 10.27], [-0.0, 6.69, 11.67], [-0.01, 9.92, 11.74], [2.35, 6.62, 11.66], [-2.35, 4.98, 13.32], [-2.35, 1.66, 13.32], [0.0, 9.96, 14.98], [0.0, 6.64, 14.98], [-2.35, 3.32, 14.98], [-2.35, 1.66, 16.64], [-2.35, 4.98, 16.64], [0.0, 6.64, 18.3], [-4.7, 3.32, 18.3], [2.35, 6.64, 18.3], [-2.35, 4.98, 19.96], [-2.35, 1.66, 19.96], [-4.7, 3.32, 21.62], [0.0, 6.64, 21.62], [-2.35, 3.32, 21.62], [-2.35, 1.66, 23.28], [-2.35, 4.98, 23.28], [0.03, 6.7, 25.29], [-4.64, 3.36, 24.9], [2.39, 6.66, 25.11], [-2.46, 5.0, 26.58], [-1.95, 1.9, 26.48], [-0.91, 9.84, 28.78], [-0.76, 6.88, 28.53], [-1.88, 2.87, 29.36], [-2.68, 5.14, 29.81], [-3.25, 5.04, 43.21], [0.34, 5.13, 43.21], [3.25, 6.75, 42.77], [0.89, 8.41, 42.77], [-1.19, 2.97, 42.56], [-1.71, 7.2, 42.56], [-4.07, 3.87, 40.9], [1.18, 6.31, 40.9], [0.9, 3.43, 40.59], [-1.45, 5.09, 40.59], [-2.03, 1.78, 39.99], [-0.88, 8.39, 39.99], [-3.76, 4.31, 38.28], [0.86, 5.87, 38.28], [-2.1, 6.66, 38.28], [-0.8, 3.51, 38.28], [-0.87, 8.4, 36.56], [-2.04, 1.77, 36.56], [0.9, 3.42, 35.98], [-1.45, 5.09, 36.01], [1.11, 6.27, 35.65], [-4.03, 3.91, 35.66], [-1.7, 7.23, 34.07], [-1.23, 2.94, 34.11], [3.23, 6.72, 33.9], [0.87, 8.41, 33.84], [0.25, 5.04, 33.21], [-3.22, 5.1, 33.24], [-1.08, 7.62, 31.37], [-1.86, 2.47, 31.34], [-4.58, 3.4, 31.64], [1.57, 6.77, 31.77], [-7.95, 8.36, 43.21], [-4.36, 8.45, 43.21], [-1.45, 10.07, 42.77], [-3.8, 11.73, 42.77], [-5.89, 6.29, 42.56], [-6.41, 10.53, 42.56], [-8.77, 7.19, 40.9], [-3.52, 9.63, 40.9], [-3.8, 6.75, 40.59], [-6.15, 8.41, 40.59], [-6.73, 5.1, 39.99], [-5.58, 11.72, 39.99], [-8.46, 7.63, 38.28], [-3.84, 9.19, 38.28], [-6.8, 9.98, 38.28], [-5.5, 6.84, 38.28], [-5.56, 11.72, 36.56], [-6.73, 5.09, 36.56], [-3.8, 6.76, 35.98], [-6.15, 8.41, 35.99], [-3.61, 9.64, 35.59], [-8.68, 7.18, 35.58], [-6.35, 10.48, 34.07], [-5.92, 6.34, 34.07], [-1.43, 10.11, 33.88], [-3.79, 11.75, 33.54], [-4.3, 8.42, 33.08], [-7.92, 8.38, 33.08], [3.0, 4.36, 31.26], [-5.87, 5.9, 31.38], [-0.14, 0.15, 31.52], [-2.66, 10.1, 31.5]], "largest_force_eV_per_A": 0.046}, "notes_on_the_results": {"warnings": ["The slab of Ca₃PN carries a field, by which its levels are put 0.18 eV lower at the interface than in its middle. The values are less sure for that.", "Alone, the slab of Ca₃PN has states deep in its gap, as a face that isn't fully reconstructed does. Its bare levels, the dipole and the work may therefore be far from a real surface's, and so may the line-up where the crystals hardly bond.", "The joined cell has rearranged, moving an atom of Ca in Ca₃PN by 2.1 Å, and another search could end elsewhere.", "The crystals have begun to react or mix, and the values include that. These atoms have lost at least half of their shortest bonds to their own crystal, and are bonded to the other: 1 Ca of Ca₃PN (from N to Si)."]}, "run_times": ["structure search with the learned potential PET-MAD and D3 (169 atoms): 285 s on 16 vCPUs (AMD EPYC).", "r²SCAN+rVV10 potentials and edges of a bulk crystal in our DFT code (5 atoms): 4 s on 16 vCPUs (AMD EPYC).", "HSE06 band edges of a bulk crystal in our DFT code (5 atoms): 7 s on 16 vCPUs (AMD EPYC).", "r²SCAN+rVV10 relaxation of a slab in our DFT code, 7 runs (64 to 169 atoms): 57 to 1,708 s each on 16 vCPUs (AMD EPYC, Intel Xeon).", "r²SCAN+rVV10 single point of a slab in our DFT code, 3 runs (169 atoms): 321 to 489 s each on 60 vCPUs (Intel Xeon).", "r²SCAN+rVV10 single point of a slab in our DFT code, 4 runs (64 to 105 atoms): 60 to 111 s each on 16 vCPUs (AMD EPYC, Intel Xeon)."]}